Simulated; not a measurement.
{"material": "I4₁/amd Mo₂N(001) on P-42₁m BaSe₃(100)", "family": "metals on semiconductors and insulators", "design": {"substrate": "BaSe3", "film": "Mo2N", "fit": 1}, "method": "One abrupt interface between two stoichiometric slabs in vacuum, at 0 K, with the film strained to the substrate. Indices are on the axes of each space group's standard setting. Each crystal was relaxed beforehand in r²SCAN+rVV10 in VASP. The learned potential PET-MAD ranked its faces and endings, and with D3 chose the arrangement, and but for magnetic metals and some other magnets set the film's thinning and inner displacements and each slab's far face, which DFT holds as they are. r²SCAN+rVV10 in our DFT code (PAW, 480 eV, dipole correction) relaxed up to 6 Å on each side of the interface, and the same atoms of each slab alone, for up to three pairs of endings. The values are those of the pair with the highest work of separation less the cost of its two cuts, which is the potential's less what the bare slabs gain in DFT. Band edges are those of the unstrained bulk crystals in HSE06, plus any spin–orbit shift from r²SCAN in VASP, lined up by the atoms' potentials in each slab's middle, and followed to the interface along any field there.", "check_against_measurements": {"summary": "The barriers were compared with published measurements on 249 pairs, whatever face was measured and with a pair's two barriers related by its measured gap, and were 0.45 eV off for electrons and 0.53 for holes (root mean square), with the largest misses on wide gaps. Their differences between two substrates under one metal beat predicting none, though for electrons only narrowly without the gaps of over 5 eV, but those between two metals on one substrate didn't: they were 0.44 eV off against 0.38, though 70% of those measured at 0.2 eV or more had the right sign. The works were compared with those of 62 pairs, mostly from liquid drops on ceramics or glass and then raised by 28% (the median by which the solid metals' calculated surface energies exceed their liquids' measured surface tensions), and were 0.76 J/m² too high on average, most of all on nitrides, SiC and diamond, and their differences were worse than predicting none (1.04 against 0.54 J/m²). The dipole is unchecked. Where two metals' barriers were calculated to differ by 0.65 eV or more, the measured difference was typically a third of that, so a ranking of metals is the calculation's, and may not hold in real contacts. The 25 electron barriers that were calculated at 0.6 eV or less, with 1.5 eV or more for holes, were 0.5 eV too low on average. About a fifth of the library was added after this comparison: most of its magnets, ordered alloys and semimetals, every crystal of over 24 atoms, and those with Pr, Nd or a noble gas. Eleven electron barriers with those metals, seven of them Cr's, were then 0.77 eV off, or 0.43 without Cr on BN, which was 2.2 eV too low. Three more were stopped unfinished.", "properties": {"electron barrier": {"bar": "missed, with an error in a change of substrate of 0.63 eV, against a bar of 0.40 and 1.31 for predicting no change", "least_change_taken_as_resolved": "0.65 eV"}, "hole barrier": {"bar": "missed, with an error in a change of substrate of 0.80 eV, against a bar of 0.40 and 1.71 for predicting no change", "least_change_taken_as_resolved": "0.8 eV"}}, "failed": {"a barrier's change between two metals on one substrate": "an error of 0.44 eV, against a bar of 0.40 and 0.38 for predicting no change", "work of separation": "an error in a change of 1.04 J/m², against a bar of 0.45 and 0.54 for predicting no change"}}, "known_limit": "Against measurements of liquid metals on crystals with a gap, this method's works of separation did worse than predicting no change. They are those of ideal, clean faces, and can be many times the measured ones, above all on diamond, SiC and nitrides.", "warnings": ["Nothing tests how far the two crystals would react in time, or whether this interface could be grown. Other faces, endings or oxygen contents can give very different values."], "caution": "Some of these results are doubtful; see the notes after them.", "substrate": {"formula": "BaSe3", "space_group": "P-42_1m", "lattice_lengths_A": [7.308, 7.308, 4.229], "face": "(100)", "cells_in_the_ending": 1, "outer_planes_before_relaxing": "Se, BaSe at 1.4 Å, Se at 2.8 Å", "on_the_relaxed_bare_face": "each element's outermost atom lies at a depth of 0.0 Å for Se and 1.7 Å for Ba", "hse06_gap_eV": 1.86, "r2scan_rvv10_gap_without_spin_orbit_coupling_eV": 1.33, "spin_orbit_coupling_included": true, "bare_ionisation_energy_eV": 5.93, "bare_electron_affinity_eV": 4.08}, "film": {"formula": "Mo2N", "space_group": "I4_1/amd", "lattice_lengths_A": [4.255, 4.255, 7.913], "face": "(001)", "cells_in_the_ending": 1, "outer_planes_before_relaxing": "Mo₂N, Mo₂N at 2.1 Å", "on_the_relaxed_bare_face": "each element's outermost atom lies at a depth of 0.0 Å for N and 0.2 Å for Mo", "note": "The lattice lengths are the unstrained crystal's, and the bare levels the strained film's.", "bare_work_function_eV": 3.8}, "fit": "5 cells of Mo₂N(001) on 3 of BaSe₃(100), with [100] along [001], in 92.7 Å² and 174 atoms; the film is strained by +3.0% and −0.6% in the plane and −0.3% along its normal", "values": {"electron_barrier_eV": 1.12, "hole_barrier_eV": 0.74, "work_of_separation_J_per_m2": 2.45, "shortest_distance_across_A": 2.61, "interface_dipole_eV": -1.39}, "standard_errors": {}, "definitions": {"electron_barrier_eV": "The substrate's conduction edge less the Fermi level.", "hole_barrier_eV": "The Fermi level less the substrate's valence edge.", "work_of_separation_J_per_m2": "The energy to part the interface into two relaxed slabs, with the film still strained.", "shortest_distance_across_A": "The shortest distance between an atom of the substrate and one of the film.", "interface_dipole_eV": "How far joining raises the film's levels against the substrate's, from where a common vacuum level puts them."}, "search": ["the learned potential PET-MAD, with D3's dispersion, relaxed 32 placings, and has a work of separation of 2.48 J/m² for this one", "BaSe₃ ends, before relaxing and in one cell of its face, in Se, BaSe at 1.4 Å, Se at 2.8 Å", "Mo₂N ends, before relaxing and in one cell of its face, in Mo₂N, Mo₂N at 2.1 Å"], "other_endings": [], "bonding": "shortest distance across 2.61 Å (Mo–Se, the film's atom first); contacts within 1.17 times their covalent radii and 0.7 Å of both atoms' shortest: Mo–Se 19.4 per nm² at 2.61–2.93 Å", "structure": {"cell_A": [[4.229, 0.0, 0.0], [0.0, 21.923, 0.0], [0.0, 0.0, 50.4]], "symbols": "Se Ba Se Se Se Ba Se Se Se Ba Se Se Se Ba Se Se Se Ba Se Se Se Ba Se Se Se Ba Se Se Se Ba Se Se Se Ba Se Se Se Ba Se Se Se Ba Se Se Se Ba Se Se Se Ba Se Se Se Ba Se Se Se Ba Se Se Se Ba Se Se Se Ba Se Se Se Ba Se Se Se Ba Se Se Se Ba Se Se Se Ba Se Se Mo N Mo Mo N Mo Mo N Mo Mo N Mo Mo N Mo Mo N Mo Mo N Mo Mo N Mo Mo N Mo Mo N Mo Mo N Mo Mo N Mo Mo N Mo Mo N Mo Mo N Mo Mo N Mo Mo N Mo Mo N Mo Mo N Mo Mo N Mo Mo N Mo Mo N Mo Mo N Mo Mo N Mo Mo N Mo Mo N Mo Mo N Mo Mo N Mo Mo N Mo Mo N Mo", "substrate_atoms": 84, "positions_from_the_learned_potential_A": [[2.11, 2.01, 6.78], [0.02, 0.09, 8.48], [0.78, 3.45, 8.08], [2.08, 4.96, 9.47], [2.17, 1.46, 10.56], [0.02, 3.71, 11.87], [3.5, 0.04, 11.96], [2.17, 5.91, 13.3], [2.06, 2.26, 14.16], [0.0, 0.0, 15.56], [0.72, 3.65, 15.56], [2.06, 5.05, 16.95], [2.17, 1.4, 17.81], [0.0, 3.65, 19.21], [3.5, 0.0, 19.21], [2.17, 5.91, 20.61], [2.06, 2.26, 21.47], [0.0, 0.0, 22.86], [0.72, 3.65, 22.86], [2.06, 5.05, 24.26], [2.17, 1.4, 25.12], [0.02, 3.53, 26.45], [3.43, 0.01, 26.57], [2.22, 5.74, 27.92], [1.98, 2.73, 29.73], [4.13, 0.24, 29.86], [1.05, 4.13, 31.45], [2.11, 7.73, 32.03], [2.11, 9.31, 6.78], [0.02, 7.4, 8.48], [0.78, 10.76, 8.08], [2.08, 12.26, 9.47], [2.17, 8.77, 10.56], [0.02, 11.02, 11.87], [3.5, 7.35, 11.96], [2.17, 13.22, 13.3], [2.06, 9.56, 14.16], [0.0, 7.31, 15.56], [0.72, 10.96, 15.56], [2.06, 12.36, 16.95], [2.17, 8.7, 17.81], [0.0, 10.96, 19.21], [3.5, 7.31, 19.21], [2.17, 13.22, 20.61], [2.06, 9.56, 21.47], [0.0, 7.31, 22.86], [0.72, 10.96, 22.86], [2.06, 12.36, 24.26], [2.17, 8.7, 25.12], [4.22, 10.9, 26.56], [3.43, 7.15, 26.38], [2.22, 12.98, 28.02], [2.06, 10.05, 28.91], [4.22, 7.82, 29.51], [2.05, 12.14, 31.94], [2.11, 16.4, 32.05], [2.11, 16.62, 6.78], [0.02, 14.7, 8.48], [0.78, 18.07, 8.08], [2.08, 19.57, 9.47], [2.17, 16.07, 10.56], [0.02, 18.33, 11.87], [3.5, 14.66, 11.96], [2.17, 20.53, 13.3], [2.06, 16.87, 14.16], [0.0, 14.62, 15.56], [0.72, 18.27, 15.56], [2.06, 19.67, 16.95], [2.17, 16.01, 17.81], [0.0, 18.27, 19.21], [3.5, 14.62, 19.21], [2.17, 20.53, 20.61], [2.06, 16.87, 21.47], [0.0, 14.62, 22.86], [0.72, 18.27, 22.86], [2.06, 19.67, 24.26], [2.17, 16.01, 25.12], [4.18, 18.25, 26.54], [3.4, 14.56, 26.54], [2.01, 20.3, 28.18], [1.98, 16.68, 28.58], [4.21, 14.58, 30.03], [0.97, 18.49, 29.72], [2.12, 20.79, 32.0], [0.07, 5.66, 43.35], [2.19, 5.44, 43.62], [2.2, 3.3, 43.29], [0.07, 7.72, 41.61], [0.07, 5.47, 41.38], [2.19, 5.45, 41.48], [2.19, 7.71, 39.66], [0.07, 7.71, 39.49], [0.09, 5.52, 39.32], [2.2, 5.5, 37.71], [2.2, 7.73, 37.61], [0.09, 3.29, 37.41], [0.1, 5.57, 35.55], [2.23, 5.49, 35.64], [2.1, 3.29, 35.42], [0.06, 7.72, 33.71], [4.12, 5.52, 33.5], [1.98, 5.61, 33.61], [0.07, 1.28, 43.35], [2.19, 1.06, 43.62], [2.2, 20.84, 43.29], [0.07, 3.34, 41.61], [0.07, 1.09, 41.38], [2.19, 1.06, 41.48], [2.19, 3.33, 39.66], [0.07, 3.32, 39.49], [0.09, 1.14, 39.32], [2.2, 1.13, 37.73], [2.22, 3.33, 37.58], [0.08, 20.84, 37.44], [0.07, 1.09, 35.52], [2.19, 1.13, 35.67], [2.15, 20.82, 35.52], [0.19, 3.32, 33.73], [0.02, 1.16, 33.42], [2.11, 0.88, 33.67], [0.07, 18.82, 43.35], [2.19, 18.6, 43.62], [2.2, 16.45, 43.29], [0.07, 20.87, 41.61], [0.07, 18.63, 41.38], [2.19, 18.6, 41.48], [2.19, 20.87, 39.66], [0.07, 20.86, 39.49], [0.09, 18.68, 39.32], [2.2, 18.66, 37.74], [2.2, 20.87, 37.61], [0.08, 16.45, 37.44], [0.1, 18.7, 35.56], [2.23, 18.66, 35.67], [2.14, 16.44, 35.53], [0.08, 20.86, 33.67], [4.21, 18.65, 33.5], [2.07, 18.53, 33.68], [0.07, 14.43, 43.35], [2.19, 14.21, 43.62], [2.2, 12.07, 43.29], [0.07, 16.49, 41.61], [0.07, 14.24, 41.38], [2.19, 14.21, 41.48], [2.19, 16.48, 39.66], [0.07, 16.48, 39.49], [0.09, 14.29, 39.32], [2.2, 14.28, 37.74], [2.21, 16.49, 37.61], [0.08, 12.05, 37.44], [0.1, 14.29, 35.54], [2.21, 14.26, 35.67], [2.11, 12.06, 35.52], [0.1, 16.47, 33.75], [4.19, 14.27, 33.48], [2.04, 14.21, 33.66], [0.07, 10.05, 43.35], [2.19, 9.83, 43.62], [2.2, 7.68, 43.29], [0.07, 12.11, 41.61], [0.07, 9.86, 41.38], [2.19, 9.83, 41.48], [2.19, 12.1, 39.66], [0.07, 12.09, 39.49], [0.09, 9.91, 39.32], [2.2, 9.9, 37.73], [2.2, 12.11, 37.61], [0.08, 7.67, 37.43], [0.09, 9.9, 35.54], [2.22, 9.88, 35.65], [2.13, 7.7, 35.51], [0.11, 12.09, 33.72], [4.18, 9.91, 33.48], [2.02, 9.88, 33.65]], "relaxed_positions_A": [[2.11, 2.01, 6.78], [0.02, 0.09, 8.48], [0.78, 3.45, 8.08], [2.08, 4.96, 9.47], [2.17, 1.46, 10.56], [0.02, 3.71, 11.87], [3.5, 0.04, 11.96], [2.17, 5.91, 13.3], [2.06, 2.26, 14.16], [0.0, 0.0, 15.56], [0.72, 3.65, 15.56], [2.06, 5.05, 16.95], [2.17, 1.4, 17.81], [0.0, 3.65, 19.21], [3.5, 0.0, 19.21], [2.17, 5.91, 20.61], [2.06, 2.26, 21.47], [0.0, 0.0, 22.86], [0.72, 3.65, 22.86], [2.06, 5.05, 24.26], [2.17, 1.4, 25.12], [0.02, 3.59, 26.42], [3.47, 0.02, 26.57], [2.22, 5.79, 27.89], [2.0, 2.7, 29.75], [4.17, 0.19, 29.9], [1.01, 4.1, 31.42], [2.14, 7.61, 32.01], [2.11, 9.31, 6.78], [0.02, 7.4, 8.48], [0.78, 10.76, 8.08], [2.08, 12.26, 9.47], [2.17, 8.77, 10.56], [0.02, 11.02, 11.87], [3.5, 7.35, 11.96], [2.17, 13.22, 13.3], [2.06, 9.56, 14.16], [0.0, 7.31, 15.56], [0.72, 10.96, 15.56], [2.06, 12.36, 16.95], [2.17, 8.7, 17.81], [0.0, 10.96, 19.21], [3.5, 7.31, 19.21], [2.17, 13.22, 20.61], [2.06, 9.56, 21.47], [0.0, 7.31, 22.86], [0.72, 10.96, 22.86], [2.06, 12.36, 24.26], [2.17, 8.7, 25.12], [4.23, 10.92, 26.57], [3.47, 7.2, 26.39], [2.22, 13.06, 27.98], [2.09, 10.02, 28.91], [4.24, 7.84, 29.53], [2.12, 12.07, 31.9], [2.17, 16.28, 32.04], [2.11, 16.62, 6.78], [0.02, 14.7, 8.48], [0.78, 18.07, 8.08], [2.08, 19.57, 9.47], [2.17, 16.07, 10.56], [0.02, 18.33, 11.87], [3.5, 14.66, 11.96], [2.17, 20.53, 13.3], [2.06, 16.87, 14.16], [0.0, 14.62, 15.56], [0.72, 18.27, 15.56], [2.06, 19.67, 16.95], [2.17, 16.01, 17.81], [0.0, 18.27, 19.21], [3.5, 14.62, 19.21], [2.17, 20.53, 20.61], [2.06, 16.87, 21.47], [0.0, 14.62, 22.86], [0.72, 18.27, 22.86], [2.06, 19.67, 24.26], [2.17, 16.01, 25.12], [4.19, 18.29, 26.52], [3.45, 14.58, 26.51], [2.07, 20.46, 28.09], [1.99, 16.81, 28.55], [4.22, 14.72, 29.9], [0.92, 18.48, 29.83], [2.13, 20.73, 32.0], [0.02, 5.58, 43.37], [2.13, 5.36, 43.64], [2.15, 3.22, 43.32], [0.02, 7.64, 41.63], [0.02, 5.39, 41.4], [2.13, 5.36, 41.5], [2.13, 7.63, 39.68], [0.01, 7.62, 39.51], [0.03, 5.44, 39.34], [2.14, 5.4, 37.72], [2.14, 7.62, 37.6], [0.04, 3.25, 37.42], [0.03, 5.52, 35.59], [2.15, 5.45, 35.66], [2.12, 3.2, 35.44], [0.03, 7.68, 33.74], [4.18, 5.47, 33.55], [2.08, 5.42, 33.61], [0.02, 1.19, 43.37], [2.13, 0.97, 43.64], [2.15, 20.75, 43.32], [0.02, 3.25, 41.63], [0.02, 1.0, 41.4], [2.13, 0.98, 41.5], [2.13, 3.24, 39.68], [0.01, 3.24, 39.51], [0.03, 1.05, 39.34], [2.14, 1.02, 37.73], [2.15, 3.23, 37.58], [0.03, 20.79, 37.44], [0.03, 1.11, 35.55], [2.14, 1.08, 35.68], [2.15, 20.72, 35.51], [0.14, 3.26, 33.75], [0.04, 1.12, 33.45], [2.14, 0.8, 33.68], [0.02, 18.73, 43.37], [2.13, 18.51, 43.64], [2.15, 16.37, 43.32], [0.02, 20.79, 41.63], [0.02, 18.54, 41.4], [2.13, 18.51, 41.5], [2.13, 20.78, 39.68], [0.01, 20.78, 39.51], [0.03, 18.59, 39.34], [2.14, 18.55, 37.73], [2.15, 20.79, 37.6], [0.03, 16.39, 37.44], [0.03, 18.66, 35.59], [2.15, 18.62, 35.67], [2.15, 16.32, 35.53], [0.05, 20.79, 33.73], [4.25, 18.61, 33.54], [2.13, 18.4, 33.66], [0.02, 14.35, 43.37], [2.13, 14.13, 43.64], [2.15, 11.98, 43.32], [0.02, 16.4, 41.63], [0.02, 14.16, 41.4], [2.13, 14.13, 41.5], [2.13, 16.4, 39.68], [0.01, 16.39, 39.51], [0.03, 14.21, 39.34], [2.14, 14.17, 37.74], [2.14, 16.39, 37.62], [0.03, 12.01, 37.44], [0.03, 14.24, 35.59], [2.15, 14.22, 35.68], [2.14, 11.95, 35.53], [0.04, 16.42, 33.78], [4.26, 14.23, 33.55], [2.15, 14.04, 33.66], [0.02, 9.96, 43.37], [2.13, 9.74, 43.64], [2.15, 7.6, 43.32], [0.02, 12.02, 41.63], [0.02, 9.77, 41.4], [2.13, 9.75, 41.5], [2.13, 12.01, 39.68], [0.01, 12.01, 39.51], [0.03, 9.82, 39.34], [2.13, 9.79, 37.72], [2.14, 12.0, 37.62], [0.03, 7.62, 37.44], [0.02, 9.88, 35.57], [2.14, 9.83, 35.66], [2.14, 7.58, 35.51], [0.05, 12.05, 33.72], [4.24, 9.87, 33.52], [2.12, 9.71, 33.65]], "largest_force_eV_per_A": 0.068}, "notes_on_the_results": {"warnings": ["The joined cell has rearranged, moving an atom of Se in BaSe₃ by 4.0 Å, and another search could end elsewhere.", "The crystals have begun to react or mix, and the values include that. These atoms have lost at least half of their shortest bonds to their own crystal, and are bonded to the other: 5 Se of BaSe₃ (from Se to Mo)."]}, "run_times": ["structure search with the learned potential PET-MAD and D3 (174 atoms): 272 s on 16 vCPUs (Intel Xeon).", "r²SCAN+rVV10 potentials and edges of a bulk crystal in our DFT code (8 atoms): 6 s on 16 vCPUs (AMD EPYC).", "HSE06 band edges of a bulk crystal in our DFT code (8 atoms): 23 s on 16 vCPUs (AMD EPYC).", "r²SCAN+rVV10 relaxation of a slab in our DFT code, 4 runs (84 to 174 atoms): 269 to 4,055 s each on 16 vCPUs (Intel Xeon).", "r²SCAN+rVV10 single point of a slab in our DFT code (174 atoms): 367 s on 60 vCPUs (Intel Xeon).", "r²SCAN+rVV10 single point of a slab in our DFT code, 2 runs (84 to 90 atoms): 136 to 255 s each on 16 vCPUs (Intel Xeon)."]}